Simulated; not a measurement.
{"formula": "Fr2KErCl6", "space_group": "Fm-3m", "property": "effective masses", "method": {"name": "r²SCAN+rVV10 without spin–orbit coupling or phonons, as the bare bands' conductivity masses, averaged over each edge's carriers at 300 K", "program": "Our DFT code and BoltzTraP2 26.3.1"}, "notes": ["The distance to the next band is the least at one k-point, among the states within 0.1 eV of the edge.", "Spin–orbit coupling on its heavy atoms can change the masses markedly.", "Real 4f levels, which are left out, can lie within the gap, and then take the place of a band edge.", "Spin–orbit coupling splits a degenerate valence top, and in our tests on nine cubic crystals made the holes' density-of-states mass 1.8 times lighter.", "The remaining notes are on the crystal's structure and ground state.", "Nearly all the compounds of Fr from which the hull is built are copies of like elements' compounds, so a missing competing phase is likelier than usual.", "Er is calculated as trivalent, with its 4f electrons held in the core, so their moment and levels are left out. Its PAW file is pslibrary's, regenerated with an added f projector that was set by agreement with VASP.", "The gap in r²SCAN+rVV10 is usually too narrow, but the 4f levels that are left out, above all Pr's and Tb's, can really lie inside a wide gap, and make the real one narrower still.", "The ground state's values with spin–orbit coupling are our DFT code's without it, plus the changes that VASP finds in r²SCAN, since our DFT code can't add it with our PAW files that hold 4f electrons in the core."], "caution": "Some of these results are doubtful; see the notes after them.", "structure": {"cell": {"a": 11.054}, "sites": [["Fr", "8c", 0.25, 0.25, 0.25], ["K", "4a", 0, 0, 0], ["Er", "4b", 0.5, 0.5, 0.5], ["Cl", "24e", 0.2658, 0, 0]], "relaxed_in": "r²SCAN+rVV10", "starting_structure": "a guess, made by putting other elements into another crystal's structure, with its cell estimated from like compounds, by learned potentials and a fit to DFT's volumes"}, "values": {"electron_mass_mₑ": 0.39, "electron_density_of_states_mass_mₑ": 0.38, "effective_density_of_conduction_states_at_300_K_per_cm3": 5.9e+18, "conduction_bottom_at": "Γ", "distance_to_the_next_conduction_band_eV": 0.15, "hole_mass_mₑ": 3.2, "hole_density_of_states_mass_mₑ": 11, "effective_density_of_valence_states_at_300_K_per_cm3": 9.4e+20, "valence_top_at": "Γ", "distance_to_the_next_valence_band_eV": 0.0}, "ground_state": {"method": "r²SCAN+rVV10", "program": "our DFT code", "energy_above_hull_meV_per_atom": 0, "magnetic_order_without_4f_moments": "none"}, "notes_on_the_results": {"notes": ["Three bands meet at the valence top, to within 5 meV."], "on_the_method": {"known_error": "We have no test on bands as narrow as its holes', whose masses depend strongly on the functional, and whose real carriers often hop as small polarons."}}, "run_times": {"this_property": ["Our DFT code, r²SCAN+rVV10 single point with band energies, 2 runs (10 atoms, 3×3×3 k-mesh): 32 s (bands at 5 k-points) and 45 s (bands at 16 k-points) on 4 vCPUs (Intel Xeon).", "Our DFT code, r²SCAN+rVV10 single point with band energies, 4 runs (10 atoms, 3×3×3 k-mesh): from 14 s (bands at 76 k-points) to 63 s (bands at 320 k-points) on 16 vCPUs (Intel Xeon), summing to 2.4 min.", "BoltzTraP2, band interpolation and Boltzmann transport (10 atoms, 11 bands, 153 irreducible k-points): 7 s on 4 vCPUs (AMD EPYC).", "Together these used 43 vCPU-minutes."]}}